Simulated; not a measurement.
{"series": "Ordered monolayers: R–OH → RO* + ½ H₂; bare Mo(110); 4.09 molecules per nm²", "what_changes": "the tail", "about": "These values are gathered from the members' own records, and the series may have further members that aren't given here. A pair of members is compared in the methods that have both. The methods disagree on it if two put it in opposite orders, each by more than any stated margin, and it's otherwise too close to tell if one is within that margin. Signs are counted likewise. A percentage is null where the mean size is within the margin. Agreement between methods doesn't show that they're right.", "quantities": [{"quantity": "the energy of the equation, per molecule, in eV", "methods_and_checks": ["Plane-wave PAW DFT in VASP 6.6.1, at 0 K with no vibrations. rev-vdW-DF2 relaxed the structures, and r²SCAN+rVV10, optB88-vdW and BEEF-vdW are single points on those. These calculations missed our marks against measured monolayers, as their changes of work function are off by 69 to 87%, mostly too negative, and their energies are unchecked. A second, harder search of 55 random layers found a packing over 0.1 eV lower for 3 of them, by up to 0.3 eV (16%). It moved their changes of work function, which depend strongly on the packing, by about 0.14 eV (12%) on average, and by up to 1.6 eV."], "members": [{"member": "R = butyl", "rev-vdW-DF2": -1.96, "r²SCAN+rVV10": -2.06, "optB88-vdW": -2.12, "BEEF-vdW": -1.61}, {"member": "R = phenyl", "note": "A ring has leant over, and binds the metal through its own carbons, so its values are unlike an upright layer's, which in BEEF-vdW is often the lower.", "rev-vdW-DF2": -2.12, "r²SCAN+rVV10": -2.27, "optB88-vdW": -2.11, "BEEF-vdW": -1.4}, {"member": "R = octyl", "rev-vdW-DF2": -2.29, "r²SCAN+rVV10": -2.39, "optB88-vdW": -2.59, "BEEF-vdW": -1.9}, {"member": "R = dodecyl", "rev-vdW-DF2": -2.63, "r²SCAN+rVV10": -2.74, "optB88-vdW": -3.07, "BEEF-vdW": -2.15}, {"member": "R = octadecyl", "rev-vdW-DF2": -3.15, "r²SCAN+rVV10": -3.26, "optB88-vdW": -3.8, "BEEF-vdW": -2.59}], "agreement": {"margin": 0.1, "all methods": {"on_each_member's_sign": {"agree": 5, "disagree": 0}, "on_each_pair's_order": {"agree": 9, "disagree": 1}}, "r²SCAN+rVV10 against rev-vdW-DF2": {"on_each_member's_sign": {"agree": 5, "disagree": 0}, "on_each_pair's_order": {"agree": 10, "disagree": 0}, "mean_difference": -0.114, "mean_absolute_difference_as_percent_of_the_mean_size": 4.7, "mean_absolute_difference_in_changes_between_members_as_percent_of_their_mean_size": 3.8}, "optB88-vdW against rev-vdW-DF2": {"on_each_member's_sign": {"agree": 5, "disagree": 0}, "on_each_pair's_order": {"agree": 9, "disagree": 0, "too_close_to_tell": 1}, "mean_difference": -0.308, "mean_absolute_difference_as_percent_of_the_mean_size": 12.8, "mean_absolute_difference_in_changes_between_members_as_percent_of_their_mean_size": 55.4}, "BEEF-vdW against rev-vdW-DF2": {"on_each_member's_sign": {"agree": 5, "disagree": 0}, "on_each_pair's_order": {"agree": 9, "disagree": 1}, "mean_difference": 0.5, "mean_absolute_difference_as_percent_of_the_mean_size": 20.6, "mean_absolute_difference_in_changes_between_members_as_percent_of_their_mean_size": 31.5}}}, {"quantity": "the change of work function, in eV", "methods_and_checks": ["Plane-wave PAW DFT in VASP 6.6.1, at 0 K with no vibrations. rev-vdW-DF2 relaxed the structures, and r²SCAN+rVV10, optB88-vdW and BEEF-vdW are single points on those. These calculations missed our marks against measured monolayers, as their changes of work function are off by 69 to 87%, mostly too negative, and their energies are unchecked. A second, harder search of 55 random layers found a packing over 0.1 eV lower for 3 of them, by up to 0.3 eV (16%). It moved their changes of work function, which depend strongly on the packing, by about 0.14 eV (12%) on average, and by up to 1.6 eV."], "members": [{"member": "R = butyl", "rev-vdW-DF2": -1.97, "r²SCAN+rVV10": -2.05, "optB88-vdW": -1.95, "BEEF-vdW": -1.85}, {"member": "R = phenyl", "note": "A ring has leant over, and binds the metal through its own carbons, so its values are unlike an upright layer's, which in BEEF-vdW is often the lower.", "rev-vdW-DF2": -1.15, "r²SCAN+rVV10": -1.2, "optB88-vdW": -1.12, "BEEF-vdW": -0.97}, {"member": "R = octyl", "rev-vdW-DF2": -1.98, "r²SCAN+rVV10": -2.06, "optB88-vdW": -1.95, "BEEF-vdW": -1.87}, {"member": "R = dodecyl", "rev-vdW-DF2": -1.98, "r²SCAN+rVV10": -2.06, "optB88-vdW": -1.97, "BEEF-vdW": -1.88}, {"member": "R = octadecyl", "rev-vdW-DF2": -1.98, "r²SCAN+rVV10": -2.06, "optB88-vdW": -1.97, "BEEF-vdW": -1.88}], "agreement": {"margin": 0.3, "all methods": {"on_each_member's_sign": {"agree": 5, "disagree": 0}, "on_each_pair's_order": {"agree": 4, "disagree": 0, "too_close_to_tell": 6}}, "r²SCAN+rVV10 against rev-vdW-DF2": {"on_each_member's_sign": {"agree": 5, "disagree": 0}, "on_each_pair's_order": {"agree": 4, "disagree": 0, "too_close_to_tell": 6}, "mean_difference": -0.074, "mean_absolute_difference_as_percent_of_the_mean_size": 4.1, "mean_absolute_difference_in_changes_between_members_as_percent_of_their_mean_size": 3.6}, "optB88-vdW against rev-vdW-DF2": {"on_each_member's_sign": {"agree": 5, "disagree": 0}, "on_each_pair's_order": {"agree": 4, "disagree": 0, "too_close_to_tell": 6}, "mean_difference": 0.02, "mean_absolute_difference_as_percent_of_the_mean_size": 1.1, "mean_absolute_difference_in_changes_between_members_as_percent_of_their_mean_size": 3.6}, "BEEF-vdW against rev-vdW-DF2": {"on_each_member's_sign": {"agree": 5, "disagree": 0}, "on_each_pair's_order": {"agree": 4, "disagree": 0, "too_close_to_tell": 6}, "mean_difference": 0.122, "mean_absolute_difference_as_percent_of_the_mean_size": 6.7, "mean_absolute_difference_in_changes_between_members_as_percent_of_their_mean_size": 10.8}}}]}